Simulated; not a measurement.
{"material": "I4/mmm La₂O₂Te(101) on I4₁/amd GdVO₄(100)", "family": "junctions of semiconductors and insulators", "design": {"substrate": "GdVO4", "film": "La2O2Te", "fit": 1}, "method": "One abrupt interface between two stoichiometric slabs in vacuum, at 0 K, with the film strained to the substrate. Indices are on the axes of each space group's standard setting. Each crystal was relaxed beforehand in r²SCAN+rVV10 in VASP. The learned potential PET-MAD ranked its faces and endings, and with D3 chose the arrangement, and but for magnetic metals and some other magnets set the film's thinning and inner displacements and each slab's far face, which DFT holds as they are. r²SCAN+rVV10 in our DFT code (PAW, 480 eV, dipole correction) relaxed up to 6 Å on each side of the interface, and the same atoms of each slab alone, for up to three pairs of endings. The values are those of the pair with the highest work of separation less the cost of its two cuts, which is the potential's less what the bare slabs gain in DFT. Band edges are those of the unstrained bulk crystals in HSE06, plus any spin–orbit shift from r²SCAN in VASP, lined up by the atoms' potentials in each slab's middle, and followed to the interface along any field there.", "check_against_measurements": {"summary": "The valence offsets were compared with published measurements on 103 pairs, whatever face was measured, and the conduction offsets on 40, many of them derived from measured gaps. They were 0.91 and 0.93 eV off (root mean square). Half of the valence offsets were within 0.38 eV, but 19 missed by over 1 eV, and the worst by 3.9 eV. Sorted afterwards, those with a face that is said to be made neutral by a partly filled plane, or with a warning of a field, did no better than predicting no change, and those with a gap of over 6 eV were about 1.2 eV off. The work and the dipole are unchecked. About a fifth of the library was added after this comparison: most of its magnets, ordered alloys and semimetals, every crystal of over 24 atoms, and those with Pr, Nd or a noble gas.", "properties": {"valence offset": {"bar": "missed, with a mean error in a change of 0.92 eV, against a bar of 0.35 and 1.76 for predicting no change", "least_change_taken_as_resolved": "0.95 eV"}, "conduction offset": {"bar": "missed, with a mean error in a change of 0.70 eV, against a bar of 0.35 and 1.42 for predicting no change", "least_change_taken_as_resolved": "0.95 eV"}}}, "known_limit": "Where our DFT code holds a lanthanide's 4f shell in the core, it uses pslibrary's PAW files with an added f projector. That projector was set by agreement with VASP, so a repeat in VASP isn't wholly independent. Our DFT code often warns that a k-mesh, which is shifted off Γ, lacks the crystal's symmetry. For 107 bulk crystals with that warning, the HSE06 gaps were within 0.1 eV of VASP's. Its effect on the slabs is untested.", "warnings": ["The 4f electrons of Gd are held in the core, as for a trivalent atom, by pslibrary's PAW files with an added f projector that was set by agreement with VASP.", "Nothing tests how far the two crystals would react in time, or whether this interface could be grown. Other faces, endings or oxygen contents can give very different values."], "caution": "Some of these results are doubtful; see the notes after them.", "substrate": {"formula": "GdVO4", "space_group": "I4_1/amd", "lattice_lengths_A": [7.159, 7.159, 6.317], "face": "(100)", "cells_in_the_ending": 1, "outer_planes_before_relaxing": "O₂, Gd₂V₂O₄ at 1.3 Å, O₂ at 2.6 Å", "on_the_relaxed_bare_face": "each element's outermost atom lies at a depth of 0.0 Å for O, 1.2 Å for V and 1.3 Å for Gd", "hse06_gap_eV": 4.46, "r2scan_rvv10_gap_without_spin_orbit_coupling_eV": 3.31, "spin_orbit_coupling_included": true, "bare_ionisation_energy_eV": 8.59, "bare_electron_affinity_eV": 4.13}, "film": {"formula": "La2O2Te", "space_group": "I4/mmm", "lattice_lengths_A": [4.113, 4.113, 13.07], "face": "(101)", "cells_in_the_ending": 1, "outer_planes_before_relaxing": "La, O at 0.4 Å, Te at 1.3 Å, O at 2.3 Å", "on_the_relaxed_bare_face": "each element's outermost atom lies at a depth of 0.0 Å for La, 0.1 Å for O and 1.1 Å for Te", "note": "The lattice lengths are the unstrained crystal's, and the bare levels the strained film's.", "hse06_gap_eV": 2.62, "r2scan_rvv10_gap_without_spin_orbit_coupling_eV": 2.46, "spin_orbit_coupling_included": true, "bare_ionisation_energy_eV": 3.27, "bare_electron_affinity_eV": 0.65}, "fit": "3 cells of La₂O₂Te(101) on 2 of GdVO₄(100), with [13-1] along [01-1], in 90.4 Å² and 219 atoms; the film is strained by +4.5% and +2.4% in the plane and −1.6% along its normal", "values": {"valence_offset_eV": 3.75, "conduction_offset_eV": 1.91, "work_of_separation_J_per_m2": 0.57, "shortest_distance_across_A": 2.56, "interface_dipole_eV": -1.57, "alignment": "staggered (type II), with the lower conduction edge in GdVO₄ and the higher valence edge in La₂O₂Te"}, "standard_errors": {}, "definitions": {"valence_offset_eV": "The film's valence edge less the substrate's.", "conduction_offset_eV": "The film's conduction edge less the substrate's.", "work_of_separation_J_per_m2": "The energy to part the interface into two relaxed slabs, with the film still strained.", "shortest_distance_across_A": "The shortest distance between an atom of the substrate and one of the film.", "interface_dipole_eV": "How far joining raises the film's levels against the substrate's, from where a common vacuum level puts them."}, "search": ["the learned potential PET-MAD, with D3's dispersion, relaxed 32 placings, and has a work of separation of 0.79 J/m² for this one", "GdVO₄ ends, before relaxing and in one cell of its face, in O₂, Gd₂V₂O₄ at 1.3 Å, O₂ at 2.6 Å", "La₂O₂Te ends, before relaxing and in one cell of its face, in La, O at 0.4 Å, Te at 1.3 Å, O at 2.3 Å", "the potential has no spin, and was given Y in place of Gd"], "other_endings": [], "bonding": "shortest distance across 2.56 Å (La–O, the film's atom first); contacts within 1.17 times their covalent radii and 0.7 Å of both atoms' shortest: La–O 7.7 per nm² at 2.56–3.06 Å", "structure": {"cell_A": [[6.317, 7.159, 0.0], [-6.317, 7.159, 0.0], [0.0, 0.0, 53.76]], "symbols": "O O Gd Gd V V O O O O O O O O Gd Gd V V O O O O O O O O Gd Gd V V O O O O O O O O Gd Gd V V O O O O O O O O Gd Gd V V O O O O O O O O Gd Gd V V O O O O O O O O Gd Gd V V O O O O O O O O Gd Gd V V O O O O O O O O Gd Gd V V O O O O O O O O Gd Gd V V O O O O O O O O Gd Gd V V O O O O O O O O Gd Gd V V O O O O O O La O Te O La La O Te O La La O Te O La La O Te O La La O Te O La La O Te O La La O Te O La La O Te O La La O Te O La La O Te O La La O Te O La La O Te O La La O Te O La La O Te O La La O Te O La", "substrate_atoms": 144, "positions_from_the_learned_potential_A": [[-1.16, 10.73, 6.99], [-0.42, 7.16, 6.99], [-4.79, 7.16, 8.31], [-3.11, 10.73, 8.31], [0.0, 3.58, 8.18], [-1.58, 7.16, 8.18], [1.14, 2.27, 8.12], [-2.72, 8.46, 8.12], [1.14, 4.88, 8.12], [3.6, 5.85, 8.12], [-0.5, 7.15, 9.55], [-1.07, 10.74, 9.55], [-4.26, 7.15, 10.48], [2.69, 3.58, 10.48], [-1.57, 10.74, 11.77], [6.31, 7.16, 11.77], [-3.15, 7.16, 11.78], [1.57, 3.58, 11.78], [4.25, 5.84, 11.8], [0.48, 4.89, 11.79], [-2.06, 8.47, 11.79], [0.49, 2.26, 11.79], [2.67, 3.58, 13.08], [2.07, 7.16, 13.08], [-1.09, 10.74, 14.03], [-0.49, 7.16, 14.03], [-4.74, 7.16, 15.34], [3.16, 3.58, 15.34], [0.0, 3.58, 15.34], [-1.58, 7.16, 15.34], [1.09, 2.26, 15.34], [-2.67, 8.47, 15.34], [1.09, 4.9, 15.34], [3.65, 5.84, 15.34], [-0.49, 7.16, 16.66], [-1.09, 10.74, 16.66], [-4.25, 7.16, 17.61], [2.67, 3.58, 17.61], [-1.58, 10.74, 18.92], [0.0, 0.0, 18.92], [-3.16, 7.16, 18.92], [1.58, 3.58, 18.92], [4.25, 5.84, 18.92], [0.49, 4.9, 18.92], [-2.07, 8.47, 18.92], [0.49, 2.26, 18.92], [2.67, 3.58, 20.24], [2.07, 7.16, 20.24], [-1.09, 10.74, 21.19], [-0.49, 7.16, 21.19], [-4.72, 7.15, 22.44], [3.15, 3.58, 22.43], [0.02, 3.59, 22.47], [-1.59, 7.16, 22.48], [1.09, 2.27, 22.51], [-2.68, 8.47, 22.51], [1.11, 4.9, 22.46], [3.66, 5.85, 22.49], [-0.5, 7.12, 23.82], [-1.12, 10.76, 23.81], [-4.15, 7.08, 24.77], [2.6, 3.62, 24.74], [-1.62, 10.69, 25.95], [0.02, 0.05, 25.93], [-3.18, 7.14, 26.18], [1.57, 3.61, 26.11], [4.28, 5.86, 26.13], [0.42, 4.91, 26.28], [-2.06, 8.46, 26.16], [0.45, 2.3, 26.11], [2.78, 3.66, 27.31], [2.14, 7.2, 27.25], [-1.16, 3.58, 6.99], [5.9, 7.16, 6.99], [1.53, 7.16, 8.31], [-3.11, 3.58, 8.31], [0.0, 10.74, 8.18], [4.74, 7.16, 8.18], [1.14, 9.43, 8.12], [3.6, 8.46, 8.12], [1.14, 12.04, 8.12], [-2.71, 5.85, 8.12], [5.81, 7.15, 9.55], [-1.07, 3.58, 9.55], [2.05, 7.15, 10.48], [2.69, 10.74, 10.48], [-1.57, 3.58, 11.77], [-0.0, 7.16, 11.77], [3.17, 7.16, 11.78], [1.57, 10.74, 11.78], [-2.06, 5.84, 11.8], [0.48, 12.05, 11.79], [4.25, 8.47, 11.79], [0.49, 9.42, 11.79], [2.67, 10.74, 13.08], [-4.25, 7.16, 13.08], [-1.09, 3.58, 14.03], [5.83, 7.16, 14.03], [1.58, 7.16, 15.34], [-3.16, 3.58, 15.34], [0.0, 10.74, 15.34], [4.74, 7.16, 15.34], [1.09, 9.42, 15.34], [3.65, 8.47, 15.34], [1.09, 12.05, 15.34], [-2.67, 5.84, 15.34], [5.83, 7.16, 16.66], [-1.09, 3.58, 16.66], [2.07, 7.16, 17.61], [2.67, 10.74, 17.61], [-1.58, 3.58, 18.92], [0.0, 7.16, 18.92], [3.16, 7.16, 18.92], [1.58, 10.74, 18.92], [-2.07, 5.84, 18.92], [0.49, 12.05, 18.92], [4.25, 8.47, 18.92], [0.49, 9.42, 18.92], [2.67, 10.74, 20.24], [-4.25, 7.16, 20.24], [-1.09, 3.58, 21.19], [5.83, 7.16, 21.19], [1.58, 7.16, 22.41], [3.15, 10.74, 22.41], [-0.0, 10.74, 22.49], [4.74, 7.16, 22.48], [1.09, 9.43, 22.51], [3.66, 8.48, 22.51], [1.09, 12.05, 22.48], [-2.68, 5.85, 22.46], [5.89, 7.14, 23.79], [-1.12, 3.64, 23.78], [2.05, 7.13, 24.67], [2.63, 10.83, 24.72], [-1.64, 3.58, 25.85], [0.06, 7.19, 25.93], [3.19, 7.19, 25.95], [1.56, 10.76, 26.06], [-2.0, 5.85, 26.4], [0.41, 12.05, 26.31], [4.31, 8.51, 25.96], [0.46, 9.43, 26.07], [2.69, 10.81, 27.3], [-4.46, 7.15, 27.31], [1.04, 2.48, 46.77], [-3.17, 8.64, 46.63], [1.04, 12.13, 45.74], [1.04, 1.7, 44.7], [-3.17, 7.7, 44.46], [3.14, 10.68, 43.13], [-3.17, 9.48, 42.82], [-5.28, 6.2, 41.86], [3.14, 10.09, 40.9], [-3.17, 8.96, 40.52], [-3.17, 4.73, 39.35], [1.04, 10.76, 38.98], [-5.28, 7.49, 38.0], [-3.17, 4.22, 37.04], [1.04, 10.25, 36.66], [-3.17, 6.02, 35.49], [1.04, 12.05, 35.12], [1.04, 1.62, 34.14], [-3.19, 5.49, 33.24], [1.02, 11.5, 32.83], [-3.16, 7.25, 31.57], [-5.27, 6.12, 31.28], [1.03, 2.88, 30.34], [-3.07, 6.26, 29.54], [1.15, 12.54, 29.08], [-1.07, 9.64, 46.77], [1.04, 8.64, 46.63], [-1.07, 4.97, 45.74], [-1.07, 8.86, 44.7], [1.04, 7.7, 44.46], [1.04, 3.52, 43.13], [1.04, 9.48, 42.82], [-1.07, 6.2, 41.86], [1.04, 2.93, 40.9], [1.04, 8.96, 40.52], [1.04, 4.73, 39.35], [-1.07, 3.6, 38.98], [-1.07, 7.49, 38.0], [1.04, 4.22, 37.04], [-1.07, 3.09, 36.66], [1.04, 6.02, 35.49], [-1.07, 4.89, 35.12], [-1.07, 8.78, 34.14], [1.06, 5.5, 33.22], [-1.06, 4.28, 32.89], [1.0, 7.25, 31.53], [-1.07, 6.07, 31.4], [-1.06, 10.13, 30.13], [0.87, 6.32, 29.45], [-1.1, 5.23, 29.28], [3.14, 9.64, 46.77], [-1.07, 1.49, 46.63], [3.14, 4.97, 45.74], [3.14, 8.86, 44.7], [5.25, 7.7, 44.46], [-1.07, 10.68, 43.13], [-1.07, 2.32, 42.82], [3.14, 6.2, 41.86], [-1.07, 10.09, 40.9], [-1.07, 1.8, 40.52], [-1.07, 11.89, 39.35], [3.14, 3.6, 38.98], [3.14, 7.49, 38.0], [-1.07, 11.38, 37.04], [-3.17, 10.25, 36.66], [5.25, 6.02, 35.49], [3.14, 4.89, 35.12], [3.14, 8.78, 34.14], [-1.07, 12.67, 33.19], [3.15, 4.37, 32.81], [5.28, 7.25, 31.42], [3.14, 6.15, 31.25], [3.14, 9.95, 30.51], [5.32, 6.43, 29.23], [3.08, 5.53, 29.02]], "relaxed_positions_A": [[-1.16, 10.73, 6.99], [-0.42, 7.16, 6.99], [-4.79, 7.16, 8.31], [-3.11, 10.73, 8.31], [0.0, 3.58, 8.18], [-1.58, 7.16, 8.18], [1.14, 2.27, 8.12], [-2.72, 8.46, 8.12], [1.14, 4.88, 8.12], [3.6, 5.85, 8.12], [-0.5, 7.15, 9.55], [-1.07, 10.74, 9.55], [-4.26, 7.15, 10.48], [2.69, 3.58, 10.48], [-1.57, 10.74, 11.77], [6.31, 7.16, 11.77], [-3.15, 7.16, 11.78], [1.57, 3.58, 11.78], [4.25, 5.84, 11.8], [0.48, 4.89, 11.79], [-2.06, 8.47, 11.79], [0.49, 2.26, 11.79], [2.67, 3.58, 13.08], [2.07, 7.16, 13.08], [-1.09, 10.74, 14.03], [-0.49, 7.16, 14.03], [-4.74, 7.16, 15.34], [3.16, 3.58, 15.34], [0.0, 3.58, 15.34], [-1.58, 7.16, 15.34], [1.09, 2.26, 15.34], [-2.67, 8.47, 15.34], [1.09, 4.9, 15.34], [3.65, 5.84, 15.34], [-0.49, 7.16, 16.66], [-1.09, 10.74, 16.66], [-4.25, 7.16, 17.61], [2.67, 3.58, 17.61], [-1.58, 10.74, 18.92], [0.0, 0.0, 18.92], [-3.16, 7.16, 18.92], [1.58, 3.58, 18.92], [4.25, 5.84, 18.92], [0.49, 4.9, 18.92], [-2.07, 8.47, 18.92], [0.49, 2.26, 18.92], [2.67, 3.58, 20.24], [2.07, 7.16, 20.24], [-1.09, 10.74, 21.19], [-0.49, 7.16, 21.19], [-4.72, 7.15, 22.51], [3.15, 3.58, 22.5], [0.01, 3.59, 22.48], [-1.58, 7.15, 22.5], [1.09, 2.26, 22.52], [-2.67, 8.47, 22.53], [1.1, 4.89, 22.47], [3.66, 5.85, 22.5], [-0.5, 7.11, 23.84], [-1.11, 10.76, 23.84], [-4.18, 7.04, 24.82], [2.62, 3.62, 24.78], [-1.6, 10.69, 26.07], [-0.03, 0.04, 26.06], [-3.19, 7.14, 26.22], [1.57, 3.61, 26.13], [4.23, 5.85, 26.19], [0.43, 4.91, 26.27], [-2.08, 8.45, 26.15], [0.45, 2.3, 26.12], [2.74, 3.64, 27.35], [2.13, 7.24, 27.27], [-1.16, 3.58, 6.99], [5.9, 7.16, 6.99], [1.53, 7.16, 8.31], [-3.11, 3.58, 8.31], [0.0, 10.74, 8.18], [4.74, 7.16, 8.18], [1.14, 9.43, 8.12], [3.6, 8.46, 8.12], [1.14, 12.04, 8.12], [-2.71, 5.85, 8.12], [5.81, 7.15, 9.55], [-1.07, 3.58, 9.55], [2.05, 7.15, 10.48], [2.69, 10.74, 10.48], [-1.57, 3.58, 11.77], [-0.0, 7.16, 11.77], [3.17, 7.16, 11.78], [1.57, 10.74, 11.78], [-2.06, 5.84, 11.8], [0.48, 12.05, 11.79], [4.25, 8.47, 11.79], [0.49, 9.42, 11.79], [2.67, 10.74, 13.08], [-4.25, 7.16, 13.08], [-1.09, 3.58, 14.03], [5.83, 7.16, 14.03], [1.58, 7.16, 15.34], [-3.16, 3.58, 15.34], [0.0, 10.74, 15.34], [4.74, 7.16, 15.34], [1.09, 9.42, 15.34], [3.65, 8.47, 15.34], [1.09, 12.05, 15.34], [-2.67, 5.84, 15.34], [5.83, 7.16, 16.66], [-1.09, 3.58, 16.66], [2.07, 7.16, 17.61], [2.67, 10.74, 17.61], [-1.58, 3.58, 18.92], [0.0, 7.16, 18.92], [3.16, 7.16, 18.92], [1.58, 10.74, 18.92], [-2.07, 5.84, 18.92], [0.49, 12.05, 18.92], [4.25, 8.47, 18.92], [0.49, 9.42, 18.92], [2.67, 10.74, 20.24], [-4.25, 7.16, 20.24], [-1.09, 3.58, 21.19], [5.83, 7.16, 21.19], [1.58, 7.16, 22.46], [3.14, 10.74, 22.47], [-0.01, 10.74, 22.51], [4.75, 7.16, 22.5], [1.08, 9.43, 22.52], [3.66, 8.47, 22.52], [1.08, 12.05, 22.49], [-2.68, 5.85, 22.47], [5.86, 7.13, 23.83], [-1.11, 3.63, 23.8], [2.03, 7.12, 24.71], [2.65, 10.85, 24.74], [-1.61, 3.59, 25.93], [0.03, 7.21, 26.03], [3.17, 7.2, 25.98], [1.58, 10.77, 26.08], [-2.01, 5.86, 26.45], [0.43, 12.06, 26.35], [4.29, 8.51, 25.98], [0.48, 9.44, 26.07], [2.69, 10.81, 27.32], [-4.43, 7.19, 27.36], [1.06, 2.46, 46.78], [-3.15, 8.62, 46.64], [1.06, 12.1, 45.75], [1.06, 1.68, 44.71], [-3.15, 7.68, 44.47], [3.16, 10.66, 43.14], [-3.15, 9.46, 42.83], [-5.26, 6.18, 41.88], [3.16, 10.06, 40.91], [-3.15, 8.93, 40.53], [-3.15, 4.71, 39.36], [1.06, 10.73, 38.99], [-5.26, 7.47, 38.02], [-3.15, 4.2, 37.05], [1.06, 10.22, 36.67], [-3.15, 6.0, 35.5], [1.06, 12.02, 35.13], [1.06, 1.6, 34.16], [-3.18, 5.48, 33.22], [1.05, 11.49, 32.85], [-3.15, 7.27, 31.58], [-5.27, 6.11, 31.28], [1.03, 2.84, 30.37], [-3.06, 6.27, 29.54], [1.17, 12.52, 29.1], [-1.05, 9.61, 46.78], [1.06, 8.62, 46.64], [-1.05, 4.94, 45.75], [-1.05, 8.83, 44.71], [1.06, 7.68, 44.47], [1.06, 3.5, 43.14], [1.06, 9.46, 42.83], [-1.05, 6.18, 41.88], [1.06, 2.91, 40.91], [1.06, 8.93, 40.53], [1.06, 4.71, 39.36], [-1.05, 3.58, 38.99], [-1.05, 7.47, 38.02], [1.06, 4.2, 37.05], [-1.05, 3.06, 36.67], [1.06, 6.0, 35.5], [-1.05, 4.87, 35.13], [-1.05, 8.76, 34.16], [1.09, 5.5, 33.21], [-1.04, 4.28, 32.89], [1.03, 7.26, 31.55], [-1.05, 6.11, 31.41], [-1.06, 10.06, 29.95], [0.9, 6.34, 29.42], [-1.08, 5.25, 29.3], [3.17, 9.61, 46.78], [-1.04, 1.46, 46.64], [3.16, 4.94, 45.75], [3.17, 8.83, 44.71], [5.27, 7.68, 44.47], [-1.05, 10.66, 43.14], [-1.05, 2.3, 42.83], [3.17, 6.18, 41.88], [-1.05, 10.06, 40.91], [-1.05, 1.77, 40.53], [-1.05, 11.87, 39.36], [3.16, 3.58, 38.99], [3.17, 7.47, 38.02], [-1.05, 11.35, 37.05], [-3.15, 10.22, 36.67], [5.27, 6.0, 35.5], [3.16, 4.87, 35.13], [3.17, 8.76, 34.16], [-1.05, 12.65, 33.17], [3.16, 4.36, 32.81], [5.31, 7.26, 31.43], [3.18, 6.15, 31.23], [3.17, 9.93, 30.48], [5.36, 6.46, 29.13], [3.12, 5.55, 29.02]], "largest_force_eV_per_A": 0.052}, "notes_on_the_results": {"warnings": ["The slab of La₂O₂Te carries a field, by which its levels are put 0.17 eV higher at the interface than in its middle. The values are less sure for that.", "In the slab of La₂O₂Te, the elements' potentials have shifted from the bulk's by amounts that differ by 0.34 eV, and their mean places its edges.", "The joined cell has next to no gap in r²SCAN, so the offsets depend on how the states there are filled."]}, "run_times": ["structure search with the learned potential PET-MAD and D3 (219 atoms): 375 s on 16 vCPUs (AMD EPYC).", "r²SCAN+rVV10 potentials and edges of a bulk crystal in our DFT code (12 atoms): 6 s on 16 vCPUs (AMD EPYC).", "HSE06 band edges of a bulk crystal in our DFT code (12 atoms): 31 s on 16 vCPUs (AMD EPYC).", "r²SCAN+rVV10 potentials and edges of a bulk crystal in our DFT code (5 atoms): 6 s on 16 vCPUs (AMD EPYC).", "HSE06 band edges of a bulk crystal in our DFT code (5 atoms): 17 s on 16 vCPUs (Intel Xeon).", "r²SCAN+rVV10 relaxation of a slab in our DFT code, 2 runs (144 to 219 atoms): 344 to 11,377 s each on 16 vCPUs (AMD EPYC, Intel Xeon).", "r²SCAN+rVV10 single point of a slab in our DFT code, 2 runs (144 to 219 atoms): 277 to 1,390 s each on 16 vCPUs (AMD EPYC, Intel Xeon).", "r²SCAN+rVV10 relaxation of a slab in our DFT code (75 atoms): 142 s on 16 vCPUs (Intel Xeon).", "r²SCAN+rVV10 single point of a slab in our DFT code (75 atoms): 37 s on 16 vCPUs (AMD EPYC)."]}